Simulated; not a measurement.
{"formula": "Bi3Mg2Sb3O14", "space_group": "R-3m", "property": "dielectric response", "method": {"name": "r²SCAN perturbation theory, at 0 K", "program": "dft", "known_error": "In our tests of r²SCAN on salts of Pb or Bi, without spin–orbit coupling, no electronic permittivity under 10 was compared with a measurement."}, "notes": ["The indices and the reflectance, at normal incidence, hold well below the gap and above the vibrations, and the polarisability is by Clausius and Mossotti's relation. A single permittivity is a mean over directions, and the single index and the reflectance follow from the mean electronic permittivity. The principal indices are listed lowest first, and the birefringence is their spread.", "Tensors have x along a and y in the plane of a and b, and a Born tensor is that of the atom at its site's listed position, with a row for each direction of the field. An element's sites are numbered in the structure's order.", "The listed frequencies are harmonic, at Γ and transverse, with each degenerate set given once, and a negative one is imaginary. Stability away from Γ wasn't calculated.", "The remaining notes are on the crystal's structure and ground state.", "With spin–orbit coupling a gap in r²SCAN is usually too narrow, so it needn't be nearer the real one than the gap without."], "caution": "Some of these results are doubtful; see the notes after them.", "structure": {"cell": {"a": 7.404, "c": 17.713}, "sites": [["Bi", "9d", 0.5, 0, 0.5], ["Mg", "3a", 0, 0, 0], ["Mg", "3b", 0, 0, 0.5], ["Sb", "9e", 0.5, 0, 0], ["O", "6c", 0, 0, 0.1113], ["O", "18h", 0.1345, 0.8655, 0.6866], ["O", "18h", 0.1426, 0.8574, 0.4419]], "relaxed_in": "r²SCAN", "starting_structure": "a guess, made by putting other elements into another crystal's structure, and relaxing or resizing it with learned potentials"}, "values": {"static_permittivity": null, "electronic_permittivity": 4.76, "ionic_permittivity": null, "refractive_index": 2.18, "principal_refractive_indices": [2.178, 2.184, 2.184], "birefringence": 0.006, "reflectance_below_the_gap": 0.138, "electronic_polarisability_Å3_per_formula_unit": 37.2, "static_permittivity_tensor": null, "electronic_permittivity_tensor": [[4.77, 0, 0], [0, 4.77, 0], [0, 0, 4.74]], "born_charges_e": [{"site": "Bi", "mean": 4.82, "tensor": [[4.37, 0, 0], [0, 5.62, 0.04], [0, 0.62, 4.47]]}, {"site": "Mg1", "mean": 2.34, "tensor": [[2.24, 0, 0], [0, 2.24, 0], [0, 0, 2.54]]}, {"site": "Mg2", "mean": 2.28, "tensor": [[2.5, 0, 0], [0, 2.5, 0], [0, 0, 1.82]]}, {"site": "Sb", "mean": 4.92, "tensor": [[4.81, 0, 0], [0, 4.84, 1.49], [0, 0.61, 5.1]]}, {"site": "O1", "mean": -2.76, "tensor": [[-3.3, 0, 0], [0, -3.3, 0], [0, 0, -1.7]]}, {"site": "O2", "mean": -2.34, "tensor": [[-1.99, -0.6, -0.15], [-0.6, -2.69, 0.09], [-0.24, 0.14, -2.33]]}, {"site": "O3", "mean": -2.38, "tensor": [[-2.14, -0.21, -0.38], [-0.21, -2.39, 0.22], [-0.33, 0.19, -2.62]]}], "infrared_active_frequencies_cm-1": [-136, -44, 56, 77, 85, 140, 140, 177, 199, 231, 249, 272, 279, 293, 336, 355, 367, 374, 433, 458, 531, 636, 654, 706], "permittivity_that_each_adds": null, "other_optical_frequencies_cm-1": [-62, 136, 183, 241, 248, 294, 300, 334, 391, 395, 478, 481, 503, 584, 614, 710, 746, 788], "highest_polar_longitudinal_frequency_cm-1": 748}, "ground_state": {"method": "r²SCAN", "program": "dft", "energy_above_hull_meV_per_atom": 7, "magnetic_order": "none"}, "notes_on_the_results": {"notes": ["The static permittivity is too unsure to count as a result. A vibration at Γ is imaginary, at 136i cm⁻¹, so in r²SCAN the crystal would distort, unless zero-point motion or heat holds it. The ions' response holds only at a minimum. Moving the atoms along the vibration at 136i cm⁻¹ would lower the space group to Cm or C2, or further, depending on how its components are combined. From the electrons and the real vibrations alone, the static permittivity would be 65.0 in the plane of a and b and 41.4 along c, with a mean of 57.1. That leaves out a polar vibration that came out imaginary or at zero, so a real crystal's value may be far higher for a field along that vibration's dipole.", "The lowest optical vibration's kinetic energy is 81% Mg and 14% O, and the highest one's 100% O.", "By site, the lowest vibration's kinetic energy is 81% Mg1 and 13% O2.", "The structure's symmetry forbids piezoelectricity.", "The remaining notes are on the crystal's structure and ground state.", "Without spin–orbit coupling, a wide gap in r²SCAN of an oxide of Bi is typically within about 10% of the measured edge of absorption."]}, "run_times": {"this_property": ["r²SCAN DFPT Γ-point phonons, permittivity and Born charges with their ground state (22 atoms, 50 k-points, further k-points of its own for the field's response): 61 s on 16 vCPUs (AMD EPYC)."]}}